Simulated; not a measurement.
{"series": "Thermal ALD from Ru(tmm)(CO)3 and Al(CH3)2Cl and then H2", "what_changes": "the film or its face", "about": "These values are gathered from the members' own records, and the series may have further members that aren't given here. A pair of members is compared in the methods that have both. The methods disagree on it if two put it in opposite orders, each by more than any stated margin, and it's otherwise too close to tell if one is within that margin. Signs are counted likewise. A percentage is null where the mean size is within the margin. Agreement between methods doesn't show that they're right.", "quantities": [{"quantity": "the lowest temperature at which one dose of the precursor by itself leaves a C atom a nm² in broken ligands, in K", "methods_and_checks": ["Our own mean-field simulations of thermal ALD on one face of the film, every 25 °C from 50 to 650 °C, with rate constants from plane-wave DFT: rev-vdW-DF2's structures and vibrations, and each functional's single points. Doses are 10 Pa of the precursor for 2 s and 100 Pa of each co-reactant for 10 s. optB88-vdW is close kin to rev-vdW-DF2, and RPBE has no dispersion, which can give a molecule a false barrier to landing. The model has only the film's own surface and buries free carbon only where a quantity says so, so it can miss the decomposition that ends a real window. It assumes that by-products never return, so that an uphill cycle can run, that a dose of Si or B limits itself, and that just one layer of a compound film can react in a cycle, and mixes freely. It also assumes that H and a co-reactant's own species don't crowd the precursor's, though in DFT's layers they do. Many windows rest on that, so a note gives rev-vdW-DF2's value with shared crowding where it differs. Each cycle has its own list of steps, whose choice can change a carbon-bearing precursor's growth hundreds of times, and decide whether there is any. A full layer can jam, since a step's products need their whole size in it, which can give a false lack of growth. Growth can be very sensitive to those sizes: making one residue 7% smaller cut one cycle's a hundredfold, and giving fragments that differ only in H their own sizes, in place of one, moved some onsets by over 200 K, in several functionals alike. Growth counts as the film's where it's near its composition, the precursor doesn't go on depositing with its residues, and no one foreign solid stays favoured, with over one atom a nm² of its foreign elements on the face, through all the doses (in unlimited growth, the precursor's) of the last cycle, or of most of the last ones where they swing. One usually is after some dose, so a real film may be impure. Growth doesn't count as self-limited where a longer dose of the precursor, or of a co-reactant with Al or Zn, was found to raise the deposit steeply, to several layers. All four functionals put every checked deposition from a halide, a carbonyl or RuO4 too far uphill, by about half of its enthalpy's mean size, so a lack of growth, or etching, may be false even where they agree. This model missed our pass mark against published processes (70% of each outcome right, and temperatures within 50 K, better than guessing their median and 75% in order). So did an earlier version, whose cases guided its changes. It ran at its own doses, on flat faces, and is fitted to no case, but wasn't built blind to any. Growth counted, self-limited or not, at any temperature that the paper tried, unless one foreign solid stayed favoured. The figures are rev-vdW-DF2's. Its new cases are too few for a pass. Of 6 processes that grew the metal, it grew it in 3, but all of those are just old cases with one more dose. In 6 that grew an oxide or a nitride, it grew no metal, but nothing else either. For 7 precursors, its temperatures of decomposition were a mean 219 K from the published ones (42% of the absolute temperature; +162 K with its sign), or 120 K (23%; +40 K) if their carbon can become graphite, against 85 K for guessing their median. Many of the published ones are only upper bounds, and one is disputed. On the old cases, which are no test of the changes, it grew the metal in 19 of the 24 that did (RPBE in 4, and rev-vdW-DF2 in 2 if every adsorbate crowds every other), and wrongly in 3 of the 11 that didn't. It was off by 78 K (16%; +58 K) in 18 lowest reported temperatures of growth, against 47 K for guessing, and by 267 K (50%; +255 K) in 8 of decomposition, or 126 K (24%; +37 K) with graphite, against 86 K. Temperatures outside 50 to 650 °C count as those ends, and without graphite 9 of the 15 precursors didn't decompose below 650 °C. Most of the processes that grew the metal burn the ligands of Ru, Rh or Ir, and none confirms the model's growth from a chloride, or of a silicide or an aluminide. The model also missed our pass mark on published processes for Co, Cu, Ni, Pt, W and four nitrides, with no silicide or aluminide among them. They were listed beforehand, but the model was then changed after runs on closely related cycles, and a few weren't calculated. In rev-vdW-DF2 it grew the metal in 13 of 15 that did (7 if every adsorbate crowds every other, and 4 in RPBE), though two of those were only a Cu precursor's own decomposition. The count stayed at 13 until more of nitrogen's steps were added, which made it 14, but that came after these results had been seen, so the gain is no test. It grew the metal in just 2 of 12 more that had been set aside as poorer tests. It grew a conducting nitride in 2 of 10 that did, and only from 450 °C. Of 28 that gave an oxide, another nitride or nothing, it wrongly grew the conductor in 11 (4 with that crowding), and nothing in 14. With O₂ or O₃ as the only co-reactant, all 12 processes of Co, Cu, Ni and W really gave oxides, but it gave the metal in 7. It was off by a mean 122 K (23% of the absolute temperature; +89 K with its sign) in 11 lowest reported temperatures of growth, most of all on the nitrides, against 79 K for guessing their median. In 11 temperatures of decomposition, many only bounds and none on Cu or Ni, it was off by 264 K (51%; +264 K), or 135 K (26%; +84 K) with graphite, against 66 K. Those figures count as 650 °C the 2 that didn't grow below that, and the 7 that didn't decompose (1 with graphite)."], "members": [{"member": "RuAl(100)", "note": "None up to 923 K in RPBE. With shared crowding, 673 K. Any metal from the precursor by itself grows at this compound face's rates, though it would soon cover the face, so such growth may be false. The precursor's carbon has no sink in the model's main runs, so any that stays shuts the face, and limits the growth by assumption. A lack of deposition by the precursor alone, or a window's upper end, is therefore no sign that it's stable. In the other limit, if its carbon can also become graphite with no barrier, which may be too easy, the precursor alone first goes on depositing at 400 °C in rev-vdW-DF2. Only bare C atoms and chains become graphite, so any other fragments can jam the face, and delay that by over 100 K.", "rev-vdW-DF2": 648.0, "r²SCAN+rVV10": 698.0, "optB88-vdW": 648.0}, {"member": "RuAl(110)", "note": "Perhaps lower in rev-vdW-DF2, r²SCAN+rVV10, optB88-vdW and RPBE. The precursor's carbon has no sink in the model's main runs, so any that stays shuts the face, and limits the growth by assumption. A lack of deposition by the precursor alone, or a window's upper end, is therefore no sign that it's stable. In the other limit, if its carbon can also become graphite with no barrier, which may be too easy, the precursor alone first goes on depositing at 150 °C in rev-vdW-DF2. Only bare C atoms and chains become graphite, so any other fragments can jam the face, and delay that by over 100 K.", "rev-vdW-DF2": 323.0, "r²SCAN+rVV10": 323.0, "optB88-vdW": 323.0, "RPBE": 323.0}], "agreement": {"margin": 25.0, "all methods but RPBE": {"on_each_member's_sign": {"agree": 2, "disagree": 0}, "on_each_pair's_order": {"agree": 1, "disagree": 0}}, "all methods": {"on_each_member's_sign": {"agree": 2, "disagree": 0}, "on_each_pair's_order": {"agree": 1, "disagree": 0}}, "r²SCAN+rVV10 against rev-vdW-DF2": {"on_each_member's_sign": {"agree": 2, "disagree": 0}, "on_each_pair's_order": {"agree": 1, "disagree": 0}, "mean_difference": 25.0, "mean_absolute_difference_as_percent_of_the_mean_size": 5.1, "mean_absolute_difference_in_changes_between_members_as_percent_of_their_mean_size": 15.4}, "optB88-vdW against rev-vdW-DF2": {"on_each_member's_sign": {"agree": 2, "disagree": 0}, "on_each_pair's_order": {"agree": 1, "disagree": 0}, "mean_difference": 0.0, "mean_absolute_difference_as_percent_of_the_mean_size": 0.0, "mean_absolute_difference_in_changes_between_members_as_percent_of_their_mean_size": 0.0}}}, {"quantity": "the lowest temperature at which the precursor by itself goes on depositing if its carbon can also become graphite with no barrier, in K", "methods_and_checks": ["Our own mean-field simulations of thermal ALD on one face of the film, every 25 °C from 50 to 650 °C, with rate constants from plane-wave DFT: rev-vdW-DF2's structures and vibrations, and each functional's single points. Doses are 10 Pa of the precursor for 2 s and 100 Pa of each co-reactant for 10 s. optB88-vdW is close kin to rev-vdW-DF2, and RPBE has no dispersion, which can give a molecule a false barrier to landing. The model has only the film's own surface and buries free carbon only where a quantity says so, so it can miss the decomposition that ends a real window. It assumes that by-products never return, so that an uphill cycle can run, that a dose of Si or B limits itself, and that just one layer of a compound film can react in a cycle, and mixes freely. It also assumes that H and a co-reactant's own species don't crowd the precursor's, though in DFT's layers they do. Many windows rest on that, so a note gives rev-vdW-DF2's value with shared crowding where it differs. Each cycle has its own list of steps, whose choice can change a carbon-bearing precursor's growth hundreds of times, and decide whether there is any. A full layer can jam, since a step's products need their whole size in it, which can give a false lack of growth. Growth can be very sensitive to those sizes: making one residue 7% smaller cut one cycle's a hundredfold, and giving fragments that differ only in H their own sizes, in place of one, moved some onsets by over 200 K, in several functionals alike. Growth counts as the film's where it's near its composition, the precursor doesn't go on depositing with its residues, and no one foreign solid stays favoured, with over one atom a nm² of its foreign elements on the face, through all the doses (in unlimited growth, the precursor's) of the last cycle, or of most of the last ones where they swing. One usually is after some dose, so a real film may be impure. Growth doesn't count as self-limited where a longer dose of the precursor, or of a co-reactant with Al or Zn, was found to raise the deposit steeply, to several layers. All four functionals put every checked deposition from a halide, a carbonyl or RuO4 too far uphill, by about half of its enthalpy's mean size, so a lack of growth, or etching, may be false even where they agree. This model missed our pass mark against published processes (70% of each outcome right, and temperatures within 50 K, better than guessing their median and 75% in order). So did an earlier version, whose cases guided its changes. It ran at its own doses, on flat faces, and is fitted to no case, but wasn't built blind to any. Growth counted, self-limited or not, at any temperature that the paper tried, unless one foreign solid stayed favoured. The figures are rev-vdW-DF2's. Its new cases are too few for a pass. Of 6 processes that grew the metal, it grew it in 3, but all of those are just old cases with one more dose. In 6 that grew an oxide or a nitride, it grew no metal, but nothing else either. For 7 precursors, its temperatures of decomposition were a mean 219 K from the published ones (42% of the absolute temperature; +162 K with its sign), or 120 K (23%; +40 K) if their carbon can become graphite, against 85 K for guessing their median. Many of the published ones are only upper bounds, and one is disputed. On the old cases, which are no test of the changes, it grew the metal in 19 of the 24 that did (RPBE in 4, and rev-vdW-DF2 in 2 if every adsorbate crowds every other), and wrongly in 3 of the 11 that didn't. It was off by 78 K (16%; +58 K) in 18 lowest reported temperatures of growth, against 47 K for guessing, and by 267 K (50%; +255 K) in 8 of decomposition, or 126 K (24%; +37 K) with graphite, against 86 K. Temperatures outside 50 to 650 °C count as those ends, and without graphite 9 of the 15 precursors didn't decompose below 650 °C. Most of the processes that grew the metal burn the ligands of Ru, Rh or Ir, and none confirms the model's growth from a chloride, or of a silicide or an aluminide. The model also missed our pass mark on published processes for Co, Cu, Ni, Pt, W and four nitrides, with no silicide or aluminide among them. They were listed beforehand, but the model was then changed after runs on closely related cycles, and a few weren't calculated. In rev-vdW-DF2 it grew the metal in 13 of 15 that did (7 if every adsorbate crowds every other, and 4 in RPBE), though two of those were only a Cu precursor's own decomposition. The count stayed at 13 until more of nitrogen's steps were added, which made it 14, but that came after these results had been seen, so the gain is no test. It grew the metal in just 2 of 12 more that had been set aside as poorer tests. It grew a conducting nitride in 2 of 10 that did, and only from 450 °C. Of 28 that gave an oxide, another nitride or nothing, it wrongly grew the conductor in 11 (4 with that crowding), and nothing in 14. With O₂ or O₃ as the only co-reactant, all 12 processes of Co, Cu, Ni and W really gave oxides, but it gave the metal in 7. It was off by a mean 122 K (23% of the absolute temperature; +89 K with its sign) in 11 lowest reported temperatures of growth, most of all on the nitrides, against 79 K for guessing their median. In 11 temperatures of decomposition, many only bounds and none on Cu or Ni, it was off by 264 K (51%; +264 K), or 135 K (26%; +84 K) with graphite, against 66 K. Those figures count as 650 °C the 2 that didn't grow below that, and the 7 that didn't decompose (1 with graphite)."], "members": [{"member": "RuAl(100)", "note": "With shared crowding, 698 K. Any metal from the precursor by itself grows at this compound face's rates, though it would soon cover the face, so such growth may be false. The precursor's carbon has no sink in the model's main runs, so any that stays shuts the face, and limits the growth by assumption. A lack of deposition by the precursor alone, or a window's upper end, is therefore no sign that it's stable. In the other limit, if its carbon can also become graphite with no barrier, which may be too easy, the precursor alone first goes on depositing at 400 °C in rev-vdW-DF2. Only bare C atoms and chains become graphite, so any other fragments can jam the face, and delay that by over 100 K.", "rev-vdW-DF2": 673.0, "r²SCAN+rVV10": 698.0, "optB88-vdW": 698.0, "RPBE": 823.0}, {"member": "RuAl(110)", "note": "With shared crowding, 448 K. The precursor's carbon has no sink in the model's main runs, so any that stays shuts the face, and limits the growth by assumption. A lack of deposition by the precursor alone, or a window's upper end, is therefore no sign that it's stable. In the other limit, if its carbon can also become graphite with no barrier, which may be too easy, the precursor alone first goes on depositing at 150 °C in rev-vdW-DF2. Only bare C atoms and chains become graphite, so any other fragments can jam the face, and delay that by over 100 K.", "rev-vdW-DF2": 423.0, "r²SCAN+rVV10": 423.0, "optB88-vdW": 423.0, "RPBE": 423.0}], "agreement": {"margin": 25.0, "all methods but RPBE": {"on_each_member's_sign": {"agree": 2, "disagree": 0}, "on_each_pair's_order": {"agree": 1, "disagree": 0}}, "all methods": {"on_each_member's_sign": {"agree": 2, "disagree": 0}, "on_each_pair's_order": {"agree": 1, "disagree": 0}}, "r²SCAN+rVV10 against rev-vdW-DF2": {"on_each_member's_sign": {"agree": 2, "disagree": 0}, "on_each_pair's_order": {"agree": 1, "disagree": 0}, "mean_difference": 12.5, "mean_absolute_difference_as_percent_of_the_mean_size": 2.3, "mean_absolute_difference_in_changes_between_members_as_percent_of_their_mean_size": 10.0}, "optB88-vdW against rev-vdW-DF2": {"on_each_member's_sign": {"agree": 2, "disagree": 0}, "on_each_pair's_order": {"agree": 1, "disagree": 0}, "mean_difference": 12.5, "mean_absolute_difference_as_percent_of_the_mean_size": 2.3, "mean_absolute_difference_in_changes_between_members_as_percent_of_their_mean_size": 10.0}, "RPBE against rev-vdW-DF2": {"on_each_member's_sign": {"agree": 2, "disagree": 0}, "on_each_pair's_order": {"agree": 1, "disagree": 0}, "mean_difference": 75.0, "mean_absolute_difference_as_percent_of_the_mean_size": 13.7, "mean_absolute_difference_in_changes_between_members_as_percent_of_their_mean_size": 60.0}}}, {"quantity": "the width of the film's window of self-limited growth up to 400 °C, in K (25 for each temperature in it)", "methods_and_checks": ["Our own mean-field simulations of thermal ALD on one face of the film, every 25 °C from 50 to 650 °C, with rate constants from plane-wave DFT: rev-vdW-DF2's structures and vibrations, and each functional's single points. Doses are 10 Pa of the precursor for 2 s and 100 Pa of each co-reactant for 10 s. optB88-vdW is close kin to rev-vdW-DF2, and RPBE has no dispersion, which can give a molecule a false barrier to landing. The model has only the film's own surface and buries free carbon only where a quantity says so, so it can miss the decomposition that ends a real window. It assumes that by-products never return, so that an uphill cycle can run, that a dose of Si or B limits itself, and that just one layer of a compound film can react in a cycle, and mixes freely. It also assumes that H and a co-reactant's own species don't crowd the precursor's, though in DFT's layers they do. Many windows rest on that, so a note gives rev-vdW-DF2's value with shared crowding where it differs. Each cycle has its own list of steps, whose choice can change a carbon-bearing precursor's growth hundreds of times, and decide whether there is any. A full layer can jam, since a step's products need their whole size in it, which can give a false lack of growth. Growth can be very sensitive to those sizes: making one residue 7% smaller cut one cycle's a hundredfold, and giving fragments that differ only in H their own sizes, in place of one, moved some onsets by over 200 K, in several functionals alike. Growth counts as the film's where it's near its composition, the precursor doesn't go on depositing with its residues, and no one foreign solid stays favoured, with over one atom a nm² of its foreign elements on the face, through all the doses (in unlimited growth, the precursor's) of the last cycle, or of most of the last ones where they swing. One usually is after some dose, so a real film may be impure. Growth doesn't count as self-limited where a longer dose of the precursor, or of a co-reactant with Al or Zn, was found to raise the deposit steeply, to several layers. All four functionals put every checked deposition from a halide, a carbonyl or RuO4 too far uphill, by about half of its enthalpy's mean size, so a lack of growth, or etching, may be false even where they agree. This model missed our pass mark against published processes (70% of each outcome right, and temperatures within 50 K, better than guessing their median and 75% in order). So did an earlier version, whose cases guided its changes. It ran at its own doses, on flat faces, and is fitted to no case, but wasn't built blind to any. Growth counted, self-limited or not, at any temperature that the paper tried, unless one foreign solid stayed favoured. The figures are rev-vdW-DF2's. Its new cases are too few for a pass. Of 6 processes that grew the metal, it grew it in 3, but all of those are just old cases with one more dose. In 6 that grew an oxide or a nitride, it grew no metal, but nothing else either. For 7 precursors, its temperatures of decomposition were a mean 219 K from the published ones (42% of the absolute temperature; +162 K with its sign), or 120 K (23%; +40 K) if their carbon can become graphite, against 85 K for guessing their median. Many of the published ones are only upper bounds, and one is disputed. On the old cases, which are no test of the changes, it grew the metal in 19 of the 24 that did (RPBE in 4, and rev-vdW-DF2 in 2 if every adsorbate crowds every other), and wrongly in 3 of the 11 that didn't. It was off by 78 K (16%; +58 K) in 18 lowest reported temperatures of growth, against 47 K for guessing, and by 267 K (50%; +255 K) in 8 of decomposition, or 126 K (24%; +37 K) with graphite, against 86 K. Temperatures outside 50 to 650 °C count as those ends, and without graphite 9 of the 15 precursors didn't decompose below 650 °C. Most of the processes that grew the metal burn the ligands of Ru, Rh or Ir, and none confirms the model's growth from a chloride, or of a silicide or an aluminide. The model also missed our pass mark on published processes for Co, Cu, Ni, Pt, W and four nitrides, with no silicide or aluminide among them. They were listed beforehand, but the model was then changed after runs on closely related cycles, and a few weren't calculated. In rev-vdW-DF2 it grew the metal in 13 of 15 that did (7 if every adsorbate crowds every other, and 4 in RPBE), though two of those were only a Cu precursor's own decomposition. The count stayed at 13 until more of nitrogen's steps were added, which made it 14, but that came after these results had been seen, so the gain is no test. It grew the metal in just 2 of 12 more that had been set aside as poorer tests. It grew a conducting nitride in 2 of 10 that did, and only from 450 °C. Of 28 that gave an oxide, another nitride or nothing, it wrongly grew the conductor in 11 (4 with that crowding), and nothing in 14. With O₂ or O₃ as the only co-reactant, all 12 processes of Co, Cu, Ni and W really gave oxides, but it gave the metal in 7. It was off by a mean 122 K (23% of the absolute temperature; +89 K with its sign) in 11 lowest reported temperatures of growth, most of all on the nitrides, against 79 K for guessing their median. In 11 temperatures of decomposition, many only bounds and none on Cu or Ni, it was off by 264 K (51%; +264 K), or 135 K (26%; +84 K) with graphite, against 66 K. Those figures count as 650 °C the 2 that didn't grow below that, and the 7 that didn't decompose (1 with graphite)."], "members": [{"member": "RuAl(100)", "note": "Any metal from the precursor by itself grows at this compound face's rates, though it would soon cover the face, so such growth may be false. The precursor's carbon has no sink in the model's main runs, so any that stays shuts the face, and limits the growth by assumption. A lack of deposition by the precursor alone, or a window's upper end, is therefore no sign that it's stable. In the other limit, if its carbon can also become graphite with no barrier, which may be too easy, the precursor alone first goes on depositing at 400 °C in rev-vdW-DF2. Only bare C atoms and chains become graphite, so any other fragments can jam the face, and delay that by over 100 K.", "rev-vdW-DF2": 0.0, "r²SCAN+rVV10": 0.0, "optB88-vdW": 0.0, "RPBE": 0.0}, {"member": "RuAl(110)", "note": "With shared crowding, 0 K. The precursor's own deposition leaves 0 K of rev-vdW-DF2's window if its carbon can also become graphite with no barrier. At 400 °C rev-vdW-DF2 favours solid C after Ru(tmm)(CO)3, by 1.08 eV an atom; and C after Al(CH3)2Cl, by 2.28 eV an atom. The model keeps such atoms on top, for another dose to remove, so a real film may be less pure, or that solid. The precursor's carbon has no sink in the model's main runs, so any that stays shuts the face, and limits the growth by assumption. A lack of deposition by the precursor alone, or a window's upper end, is therefore no sign that it's stable. In the other limit, if its carbon can also become graphite with no barrier, which may be too easy, the precursor alone first goes on depositing at 150 °C in rev-vdW-DF2. Only bare C atoms and chains become graphite, so any other fragments can jam the face, and delay that by over 100 K. In rev-vdW-DF2 at 250 and 300 to 350 °C a dose converts or removes nearly all of the main solid in the one layer within reach, so with a deeper reach it might go on.", "rev-vdW-DF2": 50.0, "r²SCAN+rVV10": 75.0, "optB88-vdW": 75.0, "RPBE": 0.0}], "agreement": {"margin": 25.0, "all methods but RPBE": {"on_each_member's_sign": {"agree": 1, "disagree": 0, "too_close_to_tell": 1}, "on_each_pair's_order": {"agree": 1, "disagree": 0}}, "all methods": {"on_each_member's_sign": {"agree": 0, "disagree": 0, "too_close_to_tell": 2}, "on_each_pair's_order": {"agree": 0, "disagree": 0, "too_close_to_tell": 1}}, "r²SCAN+rVV10 against rev-vdW-DF2": {"on_each_member's_sign": {"agree": 1, "disagree": 0, "too_close_to_tell": 1}, "on_each_pair's_order": {"agree": 1, "disagree": 0}, "mean_difference": 12.5, "mean_absolute_difference_as_percent_of_the_mean_size": null, "mean_absolute_difference_in_changes_between_members_as_percent_of_their_mean_size": 50.0}, "optB88-vdW against rev-vdW-DF2": {"on_each_member's_sign": {"agree": 1, "disagree": 0, "too_close_to_tell": 1}, "on_each_pair's_order": {"agree": 1, "disagree": 0}, "mean_difference": 12.5, "mean_absolute_difference_as_percent_of_the_mean_size": null, "mean_absolute_difference_in_changes_between_members_as_percent_of_their_mean_size": 50.0}, "RPBE against rev-vdW-DF2": {"on_each_member's_sign": {"agree": 0, "disagree": 0, "too_close_to_tell": 2}, "on_each_pair's_order": {"agree": 0, "disagree": 0, "too_close_to_tell": 1}, "mean_difference": -25.0, "mean_absolute_difference_as_percent_of_the_mean_size": null, "mean_absolute_difference_in_changes_between_members_as_percent_of_their_mean_size": 100.0}}}]}